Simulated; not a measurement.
{"reaction": "WOCl4 + SiH2Cl2 → W(SiH2ClO)Cl5", "what": "Addition in the gas: the Si–Cl bond of SiH2Cl2 adds across W=O, with Cl going to W.", "about": "One reaction of two uncharged molecules in the gas. The first is a precursor for atomic layer or chemical vapour deposition, a fragment of one or the product of its earlier exchanges, and the other a co-reactant, etchant, by-product or radical that it may meet. Such reactions run where doses overlap, and are only analogues of those on a surface. The reaction was listed by rule, so the same pair may react faster in another way, and its molecules may never have been made. Each is taken as a monomer, though some, such as BH3 and many of Al's, dimerise. Formulas show which atoms are joined, and no multiple bonds.", "method": {"program": "PySCF 2.15.1, in Gaussian basis sets with density fitting. Elements beyond Kr have scalar-relativistic core potentials, and lighter ones no relativity.", "search": "The learned potential OrbMol-v2 searched each molecule's shapes, conformers and spins. It sought the path from random guesses with the bonds half made, and by drawing the free molecules together, and followed each saddle down on both sides. Isomers of one complex are taken to interconvert freely.", "structures": "The lowest few forms of each molecule and the lowest path's saddles were relaxed in ωB97X-D3(BJ), in def2-TZVP with def2-SVP on C and H. So were that path's intermediates, and the reactants' complex and the deepest one where the potential binds them by over 34 kJ/mol, in one whole spin. That functional also gave the harmonic vibrations (by finite differences), the dipoles, the Mayer bond orders and the Hirshfeld charges, whose free atoms are spherical, spin-restricted Hartree–Fock ones.", "energies": "Single points on those structures in def2-TZVPD, with no counterpoise correction. ωB97M-V is the main method, and each molecule has the spin that is lowest in it. Open shells are unrestricted, and so is a singlet saddle, pair's complex or molecule with a partly filled d shell, where ωB97X-D3(BJ) finds that lower. Those states were tested for stability only in that functional, from which the others start. The d⁰ molecules of Cr, Ru and Os were tested too, unless a doubt says otherwise, but are taken as open shells only where all four functionals prefer that by 8 kJ/mol or more, since exact exchange favours it. Other singlet molecules are restricted and untested. r²SCAN has no exact exchange, and usually puts barriers too low. Spin–orbit coupling is left out, but for the levels of free O, OH and halogen atoms, which are from separate first-order PBE0 runs in our DFT code.", "CCSD(T)": "On restricted Hartree–Fock orbitals with a frozen core, in def2-TZVPP, plus MP2's change on going to def2-QZVPP. It isn't extrapolated to a complete basis. Transition metals' outer s and p shells, and the d shells of Ga to Br and In to I, are correlated in these valence bases with no counterpoise correction, which overbinds their saddles and complexes (by up to 26 kJ/mol, or 39%, in a few tests in MP2).", "thermal_terms": "Ideal gases at 1 bar, of rigid rotors with unscaled harmonic vibrations, each in one conformer. The entropy of modes under about 100 cm⁻¹ is damped by Grimme's formula. All the methods share these terms.", "rates": "Transition-state theory from the free reactants over each saddle, with Eckart's tunnelling. That is in series with their meeting, as hard spheres 5 Å across, and with the products' parting, by detailed balance with such a meeting (or for a single product, with its falling apart at kT/h). They're forward rates, in the limit of high pressure, with any complex in a steady state. An error of 10 kJ/mol changes one eightfold at 300 °C. The shared entropies' error can be tenfold too, and isn't in the spread."}, "known_errors": ["Against measurements on small molecules, ωB97M-V missed three of our five marks. Its reaction enthalpies are off by 7 kJ/mol on average (8%) in 27 cases with no transition metal, which passed, and by 20 (24%) in 14 with one, which missed. Its 16 rates of abstraction are off threefold on average, which passed. Its 12 other rates are off twentyfold, and their changes between like cases by 106%, which missed. The worst are its only two of transition metals: Ti(NMe2)4 with NH3 is ten million times too slow, for no known reason, and Fe(CO)4 with H2, which changes spin, 20,000 times too fast. Its 20 activation energies are off by 7 kJ/mol (42%), which missed. In that order CCSD(T), which lacks that Ti case, is off by 6%, 16%, elevenfold, eightfold and 21%. Four more cases have no calculated rate. Nearly all the rates are of silanes and germanes, and none is of Mo, W, Ru, Rh or Ir, nor of an exchange between centres, a silylation, an addition to an oxo or a transfer of O.", "In 47 random cases with a rate, most of them small, a separate search from other random starts gave one over ten times higher in 1 (2%), by 300,000 times, and over ten times lower in 2.", "DFT refines only the potential's lowest saddle for a stage, unless that fails. "], "molecules": {"WOCl4": {"spin": "singlet", "charges_e": ["W +0.69"], "dipole_D": 0.46, "symmetry_number": 4}, "SiH2Cl2": {"spin": "singlet", "reacting_bonds": ["Si–Cl 2.04 Å, order 1.18"], "charges_e": ["Si +0.35"], "dipole_D": 1.23, "symmetry_number": 2}, "W(SiH2ClO)Cl5": {"spin": "singlet", "reacting_bonds": ["W–Cl 2.28 Å, order 1.15", "Si–O 1.66 Å, order 0.96"], "charges_e": ["W +0.64", "Si +0.42"], "dipole_D": 2.64, "symmetry_number": 1}}, "the_parted_bond_in_the_product": "Si–Cl 4.05 Å, order 0.00", "reaction_enthalpy_at_298_K_kJ_mol": {"ωB97M-V": 11.0, "PW6B95-D3(BJ)": -8.1, "PBE0-D3(BJ)": -3.4, "r²SCAN-D4": -11.8, "CCSD(T)": 14.7, "range": "26.5 kJ/mol, 270% of their mean size", "signs": "differ"}, "of_which_zero_point_kJ_mol": 3.6, "reaction_entropy_at_298_K_J_mol_K": -159.9, "ωB97M-V_reaction_free_energy_at_1_bar_kJ_mol": {"100 °C": 71.7, "200 °C": 89.1, "300 °C": 106.4, "400 °C": 123.7}, "paths": [{"whole_spin": "singlet", "tries": 192, "path": "The lowest found. A lower one may exist.", "stages": [{"saddle_between": "the reactants' complex and the product, by descents in DFT", "imaginary_mode_cm-1": "168i", "enthalpy_over_the_free_reactants_at_298_K_kJ_mol": {"ωB97M-V": 92.2, "PW6B95-D3(BJ)": 74.5, "PBE0-D3(BJ)": 78.4, "r²SCAN-D4": 75.2, "CCSD(T)": 94.8, "range": "20.3 kJ/mol, 24% of their mean size", "signs": "agree"}, "of_which_zero_point_kJ_mol": 3.6, "entropy_at_298_K_J_mol_K": -179.0, "parting": ["Si–Cl 2.39 Å, order 0.59"], "forming": ["W–Cl 2.48 Å, order 0.61", "Si–O 1.83 Å, order 0.66"], "charge_on_the_first_reactants_atoms_e": 0.0, "structure_Å": "W 0.00 0.00 0.00; Cl -0.28 -2.07 -0.92; Cl 2.23 -0.20 -0.51; Cl 0.50 2.06 0.84; Cl -0.10 -0.86 2.06; O -1.67 0.48 -0.32; Cl -2.63 1.65 -3.79; Si -2.34 1.43 -1.74; H -2.11 2.77 -1.18; H -3.65 0.82 -1.46; Cl -0.05 0.99 -2.28"}]}], "rates": {"°C": [100, 200, 300, 400], "log10_rate_constant_cm3_per_molecule_and_s": {"ωB97M-V": [-28.7, -25.9, -24.0, -22.6], "PW6B95-D3(BJ)": [-26.3, -23.9, -22.4, -21.3], "PBE0-D3(BJ)": [-26.8, -24.4, -22.7, -21.6], "r²SCAN-D4": [-26.4, -24.0, -22.4, -21.3], "CCSD(T)": [-29.1, -26.2, -24.2, -22.8], "range": [2.8, 2.3, 1.8, 1.5]}, "ωB97M-V_log10_chance_per_collision": [-19.1, -16.3, -14.5, -13.1], "ωB97M-V_limited_at_300_°C_by": "a saddle", "ωB97M-V_tunnelling_factor_at_the_highest_saddle": [1.0, 1.0, 1.0, 1.0]}, "doubts": ["A single product has to lose its energy in collisions, so at a reactor's low pressure the rate can be far lower, or the product may fall apart in another way."], "run_times": ["search over shapes, conformers and spins, with the learned potential OrbMol-v2, 3 runs (5 to 11 atoms): 13 to 59 s each on 4 vCPUs (AMD EPYC, Intel Xeon).", "ωB97X-D3(BJ) relaxations and vibrations, and single points in four functionals, in PySCF (6 atoms): 356 s on 8 vCPUs (AMD EPYC).", "ωB97X-D3(BJ) relaxations and vibrations, and single points in four functionals, in PySCF (5 atoms): 66 s on 4 vCPUs (AMD EPYC).", "ωB97X-D3(BJ) relaxations and vibrations, and single points in four functionals, in PySCF (11 atoms): 1,843 s on 16 vCPUs (Intel Xeon).", "search for a reaction's path, with the learned potential OrbMol-v2, 2 runs (11 atoms): 230 to 306 s each on 16 vCPUs (AMD EPYC, Intel Xeon).", "ωB97X-D3(BJ) saddle search and vibrations, and single points in four functionals, in PySCF (11 atoms): 2,651 s on 16 vCPUs (AMD EPYC).", "CCSD(T) in a triple-zeta basis, and MP2 in that and a quadruple-zeta one, in PySCF, 2 runs (11 atoms): 4,118 to 6,459 s each on 32 vCPUs (AMD EPYC, Intel Xeon).", "CCSD(T) in a triple-zeta basis, and MP2 in that and a quadruple-zeta one, in PySCF (6 atoms): 892 s on 8 vCPUs (AMD EPYC).", "CCSD(T) in a triple-zeta basis, and MP2 in that and a quadruple-zeta one, in PySCF (5 atoms): 63 s on 4 vCPUs (AMD EPYC)."]}